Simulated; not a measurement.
{"formula": "Hf2Fe9Al8", "space_group": "R-3m", "property": "magnetic ground state among collinear orders", "method": {"name": "r²SCAN", "program": "dft", "known_error": "On metals of V to Ni other than oxides and halides in our tests, it told rightly whether a magnet has a net moment or is an antiferromagnet in 82 of 96, made strong magnets' net moments 14% too large on average, and gave moments to 13 of 22 that have no magnetic order. Its competing phases and elements may have used any of our builds. Put on one zero, their energies agreed within 0.13 meV per atom in nine of ten, but about one magnetic run in fifty ended in another state."}, "notes": ["The moments are spins alone, and a site's is that within a sphere whose radius is about 0.4 of its atom's shortest bond.", "A label such as Fe1 counts that element's sites, in the structure's order.", "The values with spin–orbit coupling rest on a further run, with no atom moved and the spins started along c. All the others leave it out.", "Plain r²SCAN's moments in the antiferromagnetic metals that we tested were about right where the measured ones are large, but 1 to 2 μB too high where those are about 2 μB or less. Plain r²SCAN also gives moments, small or large, to many metals that have no magnetic order."], "caution": "Some of these results are doubtful; see the notes after them.", "values": {"magnetic_order": "antiferromagnetic", "kind_of_order_is_decided_in_this_method": true, "net_moment_μB_per_formula_unit": 0.0, "site_moments_μB": {"Hf": [0.18, -0.18], "Fe1": [2.14, -2.14], "Fe2": [2.26, -2.26], "Al1": [0.1, -0.1]}, "with_spin_orbit": {"sizes_of_spin_moments_μB": {"Hf": 0.18, "Fe": {"from": 2.13, "to": 2.25}}}, "without_it_on_the_same_k_points": {"sizes_of_spin_moments_μB": {"Hf": 0.18, "Fe": {"from": 2.13, "to": 2.25}}}, "list_of_orders": [{"order": "the ground state's order (spins opposed in none of the Fe2–Fe2 pairs at 2.42 Å, all at 4.05 Å and all of the Fe1–Fe2 pairs at 4.20 Å)", "energy_meV_per_magnetic_atom": -7.8}, {"order": "parallel spins", "energy_meV_per_magnetic_atom": 0}, {"order": "spins opposed in 1/3 of the Fe2–Fe2 pairs at 2.42 Å, 1/3 at 4.05 Å and 1/6 of the Fe1–Fe2 pairs at 4.20 Å", "energy_meV_per_magnetic_atom": 103}, {"order": "spins opposed in all of the Fe2–Fe2 pairs at 2.42 Å, all at 4.05 Å and half of the Fe1–Fe2 pairs at 4.20 Å", "energy_meV_per_magnetic_atom": 301}]}, "structure": {"cell": {"a": 8.567, "c": 12.446}, "sites": [["Hf", "6c", 0, 0, 0.3689], ["Fe", "9d", 0.5, 0, 0.5], ["Fe", "18h", 0.1639, 0.8361, 0.4964], ["Al", "6c", 0, 0, 0.1253], ["Al", "18f", 0.3205, 0, 0]], "relaxed_in": "r²SCAN", "starting_structure": "a guess, made by putting other elements into another crystal's structure, and relaxing or resizing it with learned potentials"}, "ground_state": {"method": "r²SCAN", "program": "dft", "energy_above_hull_meV_per_atom": 0}, "notes_on_the_results": {"notes": ["By their coarse meshes of k-points, the list's energies can be several meV off.", "Spins are parallel out to 2.49 Å, and opposed in all of the Fe2–Fe2 pairs at 4.06 Å and in all of the Fe1–Fe2 pairs at 4.19 Å. The spins form alternating (001) layers, 4.1 Å apart.", "This is the lowest state found from 48 collinear starts. The list's distances and energies, per Fe, are from rougher runs with fewer k-points, on the structure relaxed from parallel spins. With the two compared states relaxed and with the full k-points, this state lies 9.8 meV per Fe below parallel spins. The list leaves out further states, from +117 up."]}}